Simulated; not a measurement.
{"material": "F-43m GaSb(110) on I-43d Th₃P₄(110)", "family": "junctions of semiconductors and insulators", "design": {"substrate": "Th3P4", "film": "GaSb", "fit": 1}, "method": "One abrupt interface between two stoichiometric slabs in vacuum, at 0 K, with the film strained to the substrate. Indices are on the axes of each space group's standard setting. Each crystal was relaxed beforehand in r²SCAN+rVV10 in VASP. The learned potential PET-MAD ranked its faces and endings, and with D3 chose the arrangement, and but for magnetic metals and some other magnets set the film's thinning and inner displacements and each slab's far face, which DFT holds as they are. r²SCAN+rVV10 in our DFT code (PAW, 480 eV, dipole correction) relaxed up to 6 Å on each side of the interface, and the same atoms of each slab alone, for up to three pairs of endings. The values are those of the pair with the highest work of separation less the cost of its two cuts, which is the potential's less what the bare slabs gain in DFT. Band edges are those of the unstrained bulk crystals in HSE06, plus any spin–orbit shift from r²SCAN in VASP, lined up by the atoms' potentials in each slab's middle, and followed to the interface along any field there.", "check_against_measurements": {"summary": "The valence offsets were compared with published measurements on 103 pairs, whatever face was measured, and the conduction offsets on 40, many of them derived from measured gaps. They were 0.91 and 0.93 eV off (root mean square). Half of the valence offsets were within 0.38 eV, but 19 missed by over 1 eV, and the worst by 3.9 eV. Sorted afterwards, those with a face that is said to be made neutral by a partly filled plane, or with a warning of a field, did no better than predicting no change, and those with a gap of over 6 eV were about 1.2 eV off. The work and the dipole are unchecked. About a fifth of the library was added after this comparison: most of its magnets, ordered alloys and semimetals, every crystal of over 24 atoms, and those with Pr, Nd or a noble gas.", "properties": {"valence offset": {"bar": "missed, with a mean error in a change of 0.92 eV, against a bar of 0.35 and 1.76 for predicting no change", "least_change_taken_as_resolved": "0.95 eV"}, "conduction offset": {"bar": "missed, with a mean error in a change of 0.70 eV, against a bar of 0.35 and 1.42 for predicting no change", "least_change_taken_as_resolved": "0.95 eV"}}}, "known_limit": "Our DFT code often warns that a k-mesh, which is shifted off Γ, lacks the crystal's symmetry. For 107 bulk crystals with that warning, the HSE06 gaps were within 0.1 eV of VASP's. Its effect on the slabs is untested.", "warnings": ["Nothing tests how far the two crystals would react in time, or whether this interface could be grown. Other faces, endings or oxygen contents can give very different values."], "caution": "Some of these results are doubtful; see the notes after them.", "substrate": {"formula": "Th3P4", "space_group": "I-43d", "lattice_lengths_A": [8.649, 8.649, 8.649], "face": "(110)", "cells_in_the_ending": 1, "outer_planes_before_relaxing": "P, ThP at 0.9 Å, Th at 1.5 Å, ThP at 2.2 Å (the cut goes through a plane of P₂, and leaves it partly filled, with P)", "on_the_relaxed_bare_face": "each element's outermost atom lies at a depth of 0.0 Å for P and 0.8 Å for Th", "hse06_gap_eV": 0.55, "r2scan_rvv10_gap_without_spin_orbit_coupling_eV": 0.49, "spin_orbit_coupling_included": true, "bare_ionisation_energy_eV": 4.96, "bare_electron_affinity_eV": 4.42}, "film": {"formula": "GaSb", "space_group": "F-43m", "lattice_lengths_A": [6.11, 6.11, 6.11], "face": "(110)", "cells_in_the_ending": 1, "outer_planes_before_relaxing": "GaSb, GaSb at 2.2 Å", "on_the_relaxed_bare_face": "each element's outermost atom lies at a depth of 0.0 Å for Sb and 0.8 Å for Ga", "note": "The lattice lengths are the unstrained crystal's, and the bare levels the strained film's.", "hse06_gap_eV": 0.61, "r2scan_rvv10_gap_without_spin_orbit_coupling_eV": 0.49, "spin_orbit_coupling_included": true, "bare_ionisation_energy_eV": 4.57, "bare_electron_affinity_eV": 3.96}, "fit": "2 cells of GaSb(110) on 1 of Th₃P₄(110), with [1-1-2] along [1-1-1], in 52.9 Å² and 100 atoms; the film is strained by +0.1% and +0.1% in the plane and +0.1% along its normal", "values": {"valence_offset_eV": 0.73, "conduction_offset_eV": 0.8, "work_of_separation_J_per_m2": 1.22, "shortest_distance_across_A": 2.44, "interface_dipole_eV": 0.34, "alignment": "a broken gap (type III), with the lower conduction edge in Th₃P₄ and the higher valence edge in GaSb"}, "standard_errors": {"valence_offset_eV": 0.2, "conduction_offset_eV": 0.2, "interface_dipole_eV": 0.2}, "definitions": {"valence_offset_eV": "The film's valence edge less the substrate's.", "conduction_offset_eV": "The film's conduction edge less the substrate's.", "work_of_separation_J_per_m2": "The energy to part the interface into two relaxed slabs, with the film still strained.", "shortest_distance_across_A": "The shortest distance between an atom of the substrate and one of the film.", "interface_dipole_eV": "How far joining raises the film's levels against the substrate's, from where a common vacuum level puts them.", "standard_errors": "Rough allowances for tied endings, a field in a slab, charge in r²SCAN's bands or a semimetal's gap on the k-mesh. They aren't statistical, and leave out the method's own error."}, "search": ["the learned potential PET-MAD, with D3's dispersion, relaxed 32 placings, and has a work of separation of 1.19 J/m² for this one", "Th₃P₄ ends, before relaxing and in one cell of its face, in P, ThP at 0.9 Å, Th at 1.5 Å, ThP at 2.2 Å (the cut goes through a plane of P₂, and leaves it partly filled, with P)", "GaSb ends, before relaxing and in one cell of its face, in GaSb, GaSb at 2.2 Å"], "other_endings": [], "bonding": "shortest distance across 2.44 Å (Ga–P, the film's atom first); contacts within 1.17 times their covalent radii and 0.7 Å of both atoms' shortest: Ga–P 1.9 per nm² at 2.44 Å, Sb–P 1.9 per nm² at 2.48 Å, Ga–Th 3.8 per nm² at 3.06–3.65 Å, Sb–Th 3.8 per nm² at 3.08–3.40 Å", "structure": {"cell_A": [[7.491, 0.0, 0.0], [-2.497, 7.062, 0.0], [0.0, 0.0, 61.44]], "symbols": "P Th P Th P Th P P Th P Th P Th P P Th P Th P Th P P Th P Th P Th P P Th P Th P Th P P Th P Th P Th P P Th P Th P Th P P Th P Th P Th P Ga Sb Ga Sb Ga Sb Ga Sb Ga Sb Ga Sb Ga Sb Ga Sb Ga Sb Ga Sb Ga Sb Ga Sb Ga Sb Ga Sb Ga Sb Ga Sb Ga Sb Ga Sb Ga Sb Ga Sb Ga Sb Ga Sb", "substrate_atoms": 56, "positions_from_the_learned_potential_A": [[0.76, 3.3, 6.96], [-0.4, 5.73, 7.81], [4.13, 0.65, 7.83], [6.73, 1.59, 8.52], [4.27, 5.62, 8.76], [2.9, 3.06, 8.96], [0.38, 4.24, 10.02], [1.59, 0.66, 9.96], [1.91, 6.64, 10.7], [5.28, 2.33, 10.85], [5.57, 5.28, 11.4], [2.86, 4.05, 11.98], [0.6, 2.22, 12.21], [0.07, 7.06, 12.95], [6.32, 0.0, 12.95], [4.37, 2.21, 13.71], [-0.86, 4.08, 13.91], [1.87, 5.3, 14.48], [1.64, 2.32, 15.05], [-1.87, 6.62, 15.24], [5.39, 0.66, 16.0], [4.14, 4.19, 16.0], [-0.62, 3.09, 16.77], [0.39, 5.85, 16.96], [3.12, 1.77, 17.53], [0.39, 0.55, 18.1], [3.12, 5.74, 18.3], [5.07, 3.53, 19.06], [1.32, 3.53, 19.06], [-0.62, 5.74, 19.83], [4.14, 0.55, 20.02], [-0.62, 1.77, 20.59], [4.14, 5.85, 21.16], [3.12, 3.09, 21.36], [0.39, 4.19, 22.12], [1.64, 0.66, 22.12], [1.87, 6.62, 22.89], [5.39, 2.32, 23.08], [-1.87, 5.3, 23.65], [2.89, 4.08, 24.22], [0.62, 2.21, 24.41], [2.57, 0.0, 25.18], [6.32, 0.0, 25.18], [4.35, 2.21, 25.92], [-0.88, 4.06, 26.13], [1.85, 5.29, 26.67], [1.6, 2.33, 27.36], [-1.82, 6.65, 27.44], [5.35, 0.76, 28.19], [4.11, 4.18, 28.14], [-0.72, 3.15, 29.09], [0.41, 5.81, 29.14], [3.03, 1.68, 29.83], [0.38, 0.72, 30.53], [3.27, 5.85, 30.24], [4.83, 3.57, 31.12], [1.2, 4.47, 53.7], [1.4, 6.98, 54.48], [2.85, 0.67, 52.14], [-2.16, 6.85, 52.02], [6.56, 0.69, 49.88], [1.56, 6.88, 49.91], [2.83, 0.68, 47.73], [2.83, 3.33, 47.73], [6.57, 0.68, 45.57], [1.58, 6.86, 45.57], [2.83, 0.68, 43.41], [2.83, 3.33, 43.41], [6.57, 0.68, 41.25], [1.58, 6.86, 41.25], [2.83, 0.68, 39.08], [2.83, 3.33, 39.08], [6.6, 0.68, 36.91], [1.62, 6.85, 36.95], [2.9, 0.74, 34.82], [2.7, 3.37, 34.61], [6.69, 0.74, 32.67], [1.57, 6.97, 32.56], [6.19, 0.94, 53.7], [-1.1, 3.45, 54.48], [5.34, 4.2, 52.14], [2.84, 3.32, 52.02], [1.57, 4.22, 49.88], [-0.94, 3.35, 49.91], [5.32, 4.21, 47.73], [-2.17, 6.86, 47.73], [1.58, 4.21, 45.57], [-0.92, 3.33, 45.57], [5.32, 4.21, 43.41], [-2.17, 6.86, 43.41], [1.58, 4.21, 41.25], [-0.92, 3.33, 41.25], [5.32, 4.21, 39.08], [-2.17, 6.86, 39.08], [1.59, 4.19, 36.88], [-0.92, 3.32, 36.96], [5.18, 4.24, 34.93], [-2.07, 6.85, 34.8], [1.6, 4.07, 32.1], [-0.91, 3.35, 32.89]], "relaxed_positions_A": [[0.76, 3.3, 6.96], [-0.4, 5.73, 7.81], [4.13, 0.65, 7.83], [6.73, 1.59, 8.52], [4.27, 5.62, 8.76], [2.9, 3.06, 8.96], [0.38, 4.24, 10.02], [1.59, 0.66, 9.96], [1.91, 6.64, 10.7], [5.28, 2.33, 10.85], [5.57, 5.28, 11.4], [2.86, 4.05, 11.98], [0.6, 2.22, 12.21], [0.07, 7.06, 12.95], [6.32, 0.0, 12.95], [4.37, 2.21, 13.71], [-0.86, 4.08, 13.91], [1.87, 5.3, 14.48], [1.64, 2.32, 15.05], [-1.87, 6.62, 15.24], [5.39, 0.66, 16.0], [4.14, 4.19, 16.0], [-0.62, 3.09, 16.77], [0.39, 5.85, 16.96], [3.12, 1.77, 17.53], [0.39, 0.55, 18.1], [3.12, 5.74, 18.3], [5.07, 3.53, 19.06], [1.32, 3.53, 19.06], [-0.62, 5.74, 19.83], [4.14, 0.55, 20.02], [-0.62, 1.77, 20.59], [4.14, 5.85, 21.16], [3.12, 3.09, 21.36], [0.39, 4.19, 22.12], [1.64, 0.66, 22.12], [1.87, 6.62, 22.89], [5.39, 2.32, 23.08], [-1.87, 5.3, 23.65], [2.89, 4.08, 24.22], [0.62, 2.21, 24.41], [2.57, 0.0, 25.18], [6.32, 0.0, 25.18], [4.36, 2.21, 25.95], [-0.86, 4.07, 26.14], [1.87, 5.29, 26.68], [1.63, 2.31, 27.37], [-1.81, 6.63, 27.46], [5.36, 0.72, 28.21], [4.12, 4.17, 28.19], [-0.7, 3.14, 29.07], [0.43, 5.81, 29.14], [3.05, 1.69, 29.87], [0.39, 0.72, 30.56], [3.25, 5.82, 30.31], [4.86, 3.56, 31.14], [1.18, 4.51, 53.72], [1.39, 7.01, 54.5], [2.83, 0.7, 52.16], [-2.17, 6.89, 52.04], [6.54, 0.72, 49.9], [1.54, 6.91, 49.93], [2.81, 0.71, 47.75], [2.81, 3.36, 47.75], [6.56, 0.71, 45.59], [1.56, 6.89, 45.59], [2.81, 0.71, 43.43], [2.81, 3.36, 43.43], [6.56, 0.71, 41.27], [1.56, 6.89, 41.27], [2.81, 0.71, 39.1], [2.81, 3.36, 39.1], [6.59, 0.72, 36.94], [1.61, 6.88, 36.97], [2.89, 0.76, 34.85], [2.68, 3.39, 34.62], [6.72, 0.8, 32.71], [1.59, 7.02, 32.6], [6.18, 0.97, 53.72], [-1.11, 3.48, 54.5], [5.33, 4.23, 52.16], [2.82, 3.35, 52.04], [1.55, 4.26, 49.9], [-0.95, 3.38, 49.93], [5.31, 4.25, 47.75], [-2.18, 6.89, 47.75], [1.56, 4.25, 45.59], [-0.93, 3.36, 45.59], [5.31, 4.25, 43.43], [-2.18, 6.89, 43.43], [1.56, 4.25, 41.27], [-0.93, 3.36, 41.27], [5.31, 4.25, 39.1], [-2.18, 6.89, 39.1], [1.57, 4.22, 36.9], [-0.94, 3.36, 37.0], [5.15, 4.26, 34.98], [-2.08, 6.87, 34.84], [1.54, 4.09, 32.15], [-0.94, 3.39, 32.95]], "largest_force_eV_per_A": 0.022}, "notes_on_the_results": {"warnings": ["Th₃P₄'s bare levels, and so the dipole, are those of its partly filled plane, and may be far from a real surface's. So may the line-up, where the crystals hardly bond.", "In r²SCAN's narrower gaps the two crystals' bands overlap, so charge that passes between them may make the offsets too small."]}, "run_times": ["structure search with the learned potential PET-MAD and D3 (100 atoms): 138 s on 16 vCPUs (Intel Xeon).", "r²SCAN+rVV10 potentials and edges of a bulk crystal in our DFT code, 2 runs (2 to 14 atoms): 4 to 12 s each on 16 vCPUs (AMD EPYC).", "HSE06 band edges of a bulk crystal in our DFT code, 2 runs (2 to 14 atoms): 8 to 38 s each on 16 vCPUs (AMD EPYC).", "r²SCAN+rVV10 relaxation of a slab in our DFT code, 3 runs (44 to 100 atoms): 29 to 199 s each on 16 vCPUs (AMD EPYC, Intel Xeon).", "r²SCAN+rVV10 single point of a slab in our DFT code, 3 runs (44 to 100 atoms): 45 to 282 s each on 16 vCPUs (AMD EPYC)."]}